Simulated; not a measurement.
{"material": "P6₃mc CdSe(10-10) on F-43m CdS(111)A", "family": "junctions of semiconductors and insulators", "design": {"substrate": "CdS F-43m", "film": "CdSe", "fit": 1}, "method": "One abrupt interface between two stoichiometric slabs in vacuum, at 0 K, with the film strained to the substrate. Indices are on the axes of each space group's standard setting. Each crystal was relaxed beforehand in r²SCAN+rVV10 in VASP. The learned potential PET-MAD ranked its faces and endings, and with D3 chose the arrangement, and but for magnetic metals and some other magnets set the film's thinning and inner displacements and each slab's far face, which DFT holds as they are. r²SCAN+rVV10 in our DFT code (PAW, 480 eV, dipole correction) relaxed up to 6 Å on each side of the interface, and the same atoms of each slab alone, for up to three pairs of endings. The values are those of the pair with the highest work of separation less the cost of its two cuts, which is the potential's less what the bare slabs gain in DFT. Band edges are those of the unstrained bulk crystals in HSE06, plus any spin–orbit shift from r²SCAN in VASP, lined up by the atoms' potentials in each slab's middle, and followed to the interface along any field there.", "check_against_measurements": {"summary": "The valence offsets were compared with published measurements on 103 pairs, whatever face was measured, and the conduction offsets on 40, many of them derived from measured gaps. They were 0.91 and 0.93 eV off (root mean square). Half of the valence offsets were within 0.38 eV, but 19 missed by over 1 eV, and the worst by 3.9 eV. Sorted afterwards, those with a face that is said to be made neutral by a partly filled plane, or with a warning of a field, did no better than predicting no change, and those with a gap of over 6 eV were about 1.2 eV off. The work and the dipole are unchecked. About a fifth of the library was added after this comparison: most of its magnets, ordered alloys and semimetals, every crystal of over 24 atoms, and those with Pr, Nd or a noble gas.", "properties": {"valence offset": {"bar": "missed, with a mean error in a change of 0.92 eV, against a bar of 0.35 and 1.76 for predicting no change", "least_change_taken_as_resolved": "0.95 eV"}, "conduction offset": {"bar": "missed, with a mean error in a change of 0.70 eV, against a bar of 0.35 and 1.42 for predicting no change", "least_change_taken_as_resolved": "0.95 eV"}}}, "known_limit": "Our DFT code often warns that a k-mesh, which is shifted off Γ, lacks the crystal's symmetry. For 107 bulk crystals with that warning, the HSE06 gaps were within 0.1 eV of VASP's. Its effect on the slabs is untested.", "warnings": ["Nothing tests how far the two crystals would react in time, or whether this interface could be grown. Other faces, endings or oxygen contents can give very different values."], "caution": "Some of these results are doubtful; see the notes after them.", "substrate": {"formula": "CdS", "space_group": "F-43m", "lattice_lengths_A": [5.862, 5.862, 5.862], "face": "(111)A", "cells_in_the_ending": 4, "outer_planes_before_relaxing": "Cd₃, S₄ at 0.8 Å", "on_the_relaxed_bare_face": "each element's outermost atom lies at a depth of 0.0 Å for Cd and 0.1 Å for S", "hse06_gap_eV": 2.11, "r2scan_rvv10_gap_without_spin_orbit_coupling_eV": 1.5, "spin_orbit_coupling_included": true, "bare_ionisation_energy_eV": 5.9, "bare_electron_affinity_eV": 3.79}, "film": {"formula": "CdSe", "space_group": "P6_3mc", "lattice_lengths_A": [4.328, 4.328, 7.049], "face": "(10-10)", "cells_in_the_ending": 1, "outer_planes_before_relaxing": "CdSe, CdSe at 1.2 Å", "on_the_relaxed_bare_face": "each element's outermost atom lies at a depth of 0.0 Å for Se and 0.9 Å for Cd", "note": "The lattice lengths are the unstrained crystal's, and the bare levels the strained film's.", "hse06_gap_eV": 1.46, "r2scan_rvv10_gap_without_spin_orbit_coupling_eV": 1.08, "spin_orbit_coupling_included": true, "bare_ionisation_energy_eV": 6.21, "bare_electron_affinity_eV": 4.75}, "fit": "2 cells of CdSe(10-10) on 4 of CdS(111)A, with [1-21-3] along [10-1], in 59.5 Å² and 104 atoms; the film is strained by +1.9% and −4.2% in the plane and +1.5% along its normal", "values": {"valence_offset_eV": 0.61, "conduction_offset_eV": -0.04, "work_of_separation_J_per_m2": 0.62, "shortest_distance_across_A": 2.65, "interface_dipole_eV": 0.92, "alignment": "between types I and II, as the two conduction edges are nearly level"}, "standard_errors": {}, "definitions": {"valence_offset_eV": "The film's valence edge less the substrate's.", "conduction_offset_eV": "The film's conduction edge less the substrate's.", "work_of_separation_J_per_m2": "The energy to part the interface into two relaxed slabs, with the film still strained.", "shortest_distance_across_A": "The shortest distance between an atom of the substrate and one of the film.", "interface_dipole_eV": "How far joining raises the film's levels against the substrate's, from where a common vacuum level puts them."}, "search": ["the learned potential PET-MAD, with D3's dispersion, relaxed 32 placings of 2 pairs of endings, and has a work of separation of 0.63 J/m² for this one", "CdS(111)A is made neutral by a partly filled outer plane, and ends, before relaxing and in 4 cells of its face, in Cd₃, S₄ at 0.8 Å", "CdSe ends, before relaxing and in one cell of its face, in CdSe, CdSe at 1.2 Å"], "other_endings": ["in the same DFT with CdS ending in S, Cd₄ at 2.5 Å, which ranks 0.12 J/m² behind: valence offset +1.06 eV, conduction offset +0.41 eV, dipole +0.64 eV and work of separation 0.60 J/m², with a bare ionisation energy of 6.63 eV for CdS and Cd–S nearest across (its joined cell's furthest atom, of Se, moved 0.77 Å; less sure, for a rearranged bare slab)"], "bonding": "shortest distance across 2.65 Å (Cd–S, the film's atom first); contacts within 1.17 times their covalent radii and 0.7 Å of both atoms' shortest: Cd–S 3.4 per nm² at 2.65 Å, Se–Cd 3.4 per nm² at 2.66 Å", "structure": {"cell_A": [[8.29, 0.0, 0.0], [-4.145, 7.179, 0.0], [0.0, 0.0, 57.6]], "symbols": "Cd S S S S Cd Cd Cd Cd S S S S Cd Cd Cd Cd S S S S Cd Cd Cd Cd S S S S Cd Cd Cd Cd S S S S Cd Cd Cd Cd S S S S Cd Cd Cd Cd S S S S Cd Cd Cd Cd Se Cd Se Cd Se Cd Se Cd Se Cd Se Cd Se Cd Se Cd Se Cd Se Cd Se Cd Se Cd Se Cd Se Cd Se Cd Se Cd Se Cd Se Cd Se Cd Se Cd Se Cd Se Cd Se Cd Se", "substrate_atoms": 56, "positions_from_the_learned_potential_A": [[2.06, 1.18, 6.51], [2.07, 5.98, 7.32], [4.05, 2.34, 7.47], [-2.07, 6.07, 7.5], [0.08, 2.34, 7.49], [3.98, 7.07, 8.44], [6.21, 3.57, 8.12], [0.17, 7.08, 8.44], [2.07, 3.78, 8.43], [4.14, 7.18, 10.95], [6.22, 3.59, 10.74], [0.0, 7.18, 10.94], [2.07, 3.6, 10.94], [2.07, 1.2, 11.72], [-0.0, 4.79, 11.72], [6.22, 1.2, 11.72], [4.15, 4.79, 11.72], [2.07, 1.2, 14.26], [-0.0, 4.79, 14.26], [6.22, 1.2, 14.26], [4.15, 4.79, 14.26], [4.15, 2.39, 15.1], [2.07, 5.98, 15.1], [-0.0, 2.39, 15.1], [-2.07, 5.98, 15.1], [4.15, 2.39, 17.64], [2.07, 5.98, 17.64], [-0.0, 2.39, 17.64], [-2.07, 5.98, 17.64], [-2.07, 3.59, 18.49], [-0.0, 0.0, 18.49], [2.07, 3.59, 18.49], [4.15, 0.0, 18.49], [-2.07, 3.59, 21.03], [-0.0, 0.0, 21.03], [2.07, 3.59, 21.03], [4.15, 0.0, 21.03], [0.0, 4.79, 21.87], [2.07, 1.2, 21.87], [4.15, 4.79, 21.87], [6.22, 1.2, 21.87], [-0.09, 4.72, 24.47], [2.06, 1.17, 24.43], [4.17, 4.81, 24.37], [6.27, 1.18, 24.37], [2.01, 5.93, 25.18], [4.18, 2.39, 25.06], [-2.14, 6.01, 25.38], [0.01, 2.3, 25.37], [2.5, 6.2, 27.57], [4.28, 2.44, 27.57], [-1.95, 6.14, 28.01], [0.22, 2.38, 28.01], [-1.9, 3.66, 27.9], [0.36, 7.16, 28.31], [2.26, 3.87, 28.3], [1.95, 3.48, 50.2], [-0.08, 2.3, 51.09], [-1.72, 3.74, 49.67], [4.21, 2.39, 49.5], [3.42, 1.92, 47.01], [1.13, 0.6, 47.14], [-0.68, 1.95, 45.77], [5.31, 0.62, 45.73], [2.43, 3.74, 43.26], [0.13, 2.42, 43.3], [-1.72, 3.75, 41.97], [4.28, 2.42, 41.93], [3.46, 1.95, 39.46], [1.16, 0.62, 39.5], [-0.68, 1.95, 38.17], [5.31, 0.62, 38.13], [2.43, 3.74, 35.65], [0.13, 2.42, 35.69], [-1.64, 3.79, 34.27], [4.35, 2.46, 34.44], [3.55, 2.01, 32.0], [1.24, 0.69, 31.89], [-0.61, 1.87, 30.47], [5.36, 0.65, 30.73], [-0.12, 7.07, 50.2], [-2.15, 5.89, 51.09], [0.35, 0.15, 49.67], [2.14, 5.98, 49.5], [1.35, 5.51, 47.01], [-0.95, 4.19, 47.14], [-2.76, 5.54, 45.77], [3.24, 4.21, 45.73], [4.5, 0.15, 43.26], [-1.94, 6.01, 43.3], [0.35, 0.16, 41.97], [2.2, 6.01, 41.93], [1.39, 5.54, 39.46], [-0.91, 4.21, 39.5], [-2.76, 5.54, 38.17], [3.24, 4.21, 38.13], [4.5, 0.15, 35.65], [-1.94, 6.01, 35.69], [0.36, 0.16, 34.34], [2.22, 6.02, 34.39], [1.36, 5.54, 31.95], [-0.93, 4.22, 31.73], [-2.81, 5.67, 30.47], [3.27, 4.26, 30.73]], "relaxed_positions_A": [[2.06, 1.18, 6.51], [2.07, 5.98, 7.32], [4.05, 2.34, 7.47], [-2.07, 6.07, 7.5], [0.08, 2.34, 7.49], [3.98, 7.07, 8.44], [6.21, 3.57, 8.12], [0.17, 7.08, 8.44], [2.07, 3.78, 8.43], [4.14, 7.18, 10.95], [6.22, 3.59, 10.74], [0.0, 7.18, 10.94], [2.07, 3.6, 10.94], [2.07, 1.2, 11.72], [0.0, 4.79, 11.72], [6.22, 1.2, 11.72], [4.15, 4.79, 11.72], [2.07, 1.2, 14.26], [0.0, 4.79, 14.26], [6.22, 1.2, 14.26], [4.15, 4.79, 14.26], [4.15, 2.39, 15.1], [2.07, 5.98, 15.1], [0.0, 2.39, 15.1], [-2.07, 5.98, 15.1], [4.15, 2.39, 17.64], [2.07, 5.98, 17.64], [0.0, 2.39, 17.64], [-2.07, 5.98, 17.64], [-2.07, 3.59, 18.49], [0.0, 0.0, 18.49], [2.07, 3.59, 18.49], [4.15, 0.0, 18.49], [-2.07, 3.59, 21.03], [0.0, 0.0, 21.03], [2.07, 3.59, 21.03], [4.15, 0.0, 21.03], [0.0, 4.79, 21.87], [2.07, 1.2, 21.87], [4.15, 4.79, 21.87], [6.22, 1.2, 21.87], [-0.09, 4.72, 24.47], [2.06, 1.17, 24.43], [4.17, 4.81, 24.37], [6.27, 1.18, 24.37], [2.01, 5.93, 25.18], [4.18, 2.39, 25.06], [-2.14, 6.01, 25.38], [0.01, 2.3, 25.37], [2.5, 6.2, 27.57], [4.28, 2.44, 27.57], [-1.95, 6.14, 28.01], [0.22, 2.38, 28.01], [-1.9, 3.66, 27.9], [0.36, 7.16, 28.31], [2.26, 3.87, 28.3], [1.95, 3.48, 50.2], [-0.08, 2.3, 51.09], [-1.72, 3.74, 49.67], [4.21, 2.39, 49.5], [3.42, 1.92, 47.01], [1.13, 0.6, 47.14], [-0.68, 1.95, 45.77], [5.31, 0.62, 45.73], [2.43, 3.74, 43.26], [0.13, 2.42, 43.3], [-1.72, 3.75, 41.97], [4.28, 2.42, 41.93], [3.46, 1.95, 39.46], [1.16, 0.62, 39.5], [-0.68, 1.95, 38.17], [5.31, 0.62, 38.13], [2.43, 3.74, 35.65], [0.13, 2.42, 35.69], [-1.64, 3.79, 34.27], [4.35, 2.46, 34.44], [3.55, 2.01, 32.0], [1.24, 0.69, 31.89], [-0.61, 1.87, 30.47], [5.36, 0.65, 30.73], [-0.12, 7.07, 50.2], [-2.15, 5.89, 51.09], [0.35, 0.15, 49.67], [2.14, 5.98, 49.5], [1.35, 5.51, 47.01], [-0.95, 4.19, 47.14], [-2.76, 5.54, 45.77], [3.24, 4.21, 45.73], [4.5, 0.15, 43.26], [-1.94, 6.01, 43.3], [0.35, 0.16, 41.97], [2.2, 6.01, 41.93], [1.39, 5.54, 39.46], [-0.91, 4.21, 39.5], [-2.76, 5.54, 38.17], [3.24, 4.21, 38.13], [4.5, 0.15, 35.65], [-1.94, 6.01, 35.69], [0.36, 0.16, 34.34], [2.22, 6.02, 34.39], [1.36, 5.54, 31.95], [-0.93, 4.22, 31.73], [-2.81, 5.67, 30.47], [3.27, 4.26, 30.73]], "largest_force_eV_per_A": 0.065}, "notes_on_the_results": {"warnings": ["CdS's bare levels, and so the dipole, are those of its partly filled plane, and may be far from a real surface's. So may the line-up, where the crystals hardly bond."]}, "run_times": ["structure search with the learned potential PET-MAD and D3 (104 atoms): 215 s on 16 vCPUs (AMD EPYC).", "r²SCAN+rVV10 potentials and edges of a bulk crystal in our DFT code, 2 runs (2 to 4 atoms): 6 to 13 s each on 16 vCPUs (AMD EPYC, Intel Xeon).", "HSE06 band edges of a bulk crystal in our DFT code, 2 runs (2 to 4 atoms): 7 to 26 s each on 16 vCPUs (Intel Xeon).", "r²SCAN+rVV10 relaxation of a slab in our DFT code, 5 runs (48 to 104 atoms): 33 to 206 s each on 16 vCPUs (AMD EPYC).", "r²SCAN+rVV10 single point of a slab in our DFT code, 5 runs (48 to 104 atoms): 56 to 584 s each on 16 vCPUs (AMD EPYC)."]}